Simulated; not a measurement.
{"material": "P-43m Cu₃VSe₄(100) on Amm2 BaTiO₃(100)", "family": "junctions of semiconductors and insulators", "design": {"substrate": "BaTiO3 Amm2", "film": "Cu3VSe4", "fit": 1}, "method": "One abrupt interface between two stoichiometric slabs in vacuum, at 0 K, with the film strained to the substrate. Indices are on the axes of each space group's standard setting. Each crystal was relaxed beforehand in r²SCAN+rVV10 in VASP. The learned potential PET-MAD ranked its faces and endings, and with D3 chose the arrangement, and but for magnetic metals and some other magnets set the film's thinning and inner displacements and each slab's far face, which DFT holds as they are. r²SCAN+rVV10 in our DFT code (PAW, 480 eV, dipole correction) relaxed up to 6 Å on each side of the interface, and the same atoms of each slab alone, for up to three pairs of endings. The values are those of the pair with the highest work of separation less the cost of its two cuts, which is the potential's less what the bare slabs gain in DFT. That pair's bare film is then compared, by its shape, with a table, made once beforehand, of the substrates that this library's calculations relaxed for the same cut of its face. Here the most like of them lies clearly above the lowest in a cell that tiles this one, of those with no more paired anions. So the film is also started from that lowest slab, strained to fit, and relaxed and run in the same way as the search's. It ends 0.20 J/m² lower, so the work of separation, the film's bare levels and the dipole are that film's. The field that carries the film's band edges to the interface in the joined cell is still fitted with the search's own film. Band edges are those of the unstrained bulk crystals in HSE06, plus any spin–orbit shift, lined up by the atoms' potentials in each slab's middle, and followed to the interface along any field there. The spin–orbit shifts of BaTiO₃ and Cu₃VSe₄ are from r²SCAN in VASP.", "check_against_measurements": {"summary": "The valence offsets were compared with published measurements on 103 pairs, whatever face was measured, and the conduction offsets on 40, many of them derived from measured gaps. They were 0.91 and 0.93 eV off (root mean square). Half of the valence offsets were within 0.38 eV, but 19 missed by over 1 eV, and the worst by 3.9 eV. Sorted afterwards, those with a face that is said to be made neutral by a partly filled plane, or with a warning of a field, did no better than predicting no change, and those with a gap of over 6 eV were about 1.2 eV off. The work and the dipole are unchecked. About a fifth of the library was added after this comparison: most of its magnets, ordered alloys and semimetals, every crystal of over 24 atoms, and those with Pr, Nd or a noble gas.", "properties": {"valence offset": {"bar": "missed, with a mean error in a change of 0.92 eV, against a bar of 0.35 and 1.76 for predicting no change", "least_change_taken_as_resolved": "0.95 eV"}, "conduction offset": {"bar": "missed, with a mean error in a change of 0.70 eV, against a bar of 0.35 and 1.42 for predicting no change", "least_change_taken_as_resolved": "0.95 eV"}}}, "warnings": ["Nothing tests how far the two crystals would react in time, or whether this interface could be grown. Other faces, endings or oxygen contents can give very different values."], "caution": "Some of these results are doubtful; see the notes after them.", "substrate": {"formula": "BaTiO3", "space_group": "Amm2", "lattice_lengths_A": [3.972, 5.668, 5.683], "face": "(100)", "cells_in_the_ending": 1, "outer_planes_before_relaxing": "BaO, TiO₂ at 2.0 Å", "on_the_relaxed_bare_face": "each element's outermost atom lies at a depth of 0.0 Å for O, 0.1 Å for Ba and 1.9 Å for Ti", "hse06_gap_eV": 3.52, "r2scan_rvv10_gap_without_spin_orbit_coupling_eV": 2.44, "spin_orbit_coupling_included": true, "bare_ionisation_energy_eV": 3.91, "bare_electron_affinity_eV": 0.4}, "film": {"formula": "Cu3VSe4", "space_group": "P-43m", "lattice_lengths_A": [5.546, 5.546, 5.546], "face": "(100)", "cells_in_the_ending": 2, "outer_planes_before_relaxing": "Cu, Se₄ at 1.4 Å, Cu₄V₂ at 2.8 Å", "on_the_relaxed_bare_face": "each element's outermost atom lies at a depth of 0.0 Å for Se, 1.2 Å for Cu and 1.4 Å for V", "note": "The lattice lengths are the unstrained crystal's, and the bare levels the strained film's.", "hse06_gap_eV": 1.7, "r2scan_rvv10_gap_without_spin_orbit_coupling_eV": 0.99, "spin_orbit_coupling_included": true, "bare_ionisation_energy_eV": 5.89, "bare_electron_affinity_eV": 4.19}, "fit": "2 cells of Cu₃VSe₄(100) on 4 of BaTiO₃(100), with [011] along [011], in 64.4 Å² and 164 atoms; the film is strained by +2.5% and +2.2% in the plane and −1.0% along its normal", "values": {"valence_offset_eV": 0.3, "conduction_offset_eV": -1.51, "work_of_separation_J_per_m2": 0.77, "shortest_distance_across_A": 1.82, "interface_dipole_eV": 2.28, "alignment": "straddling (type I), with the lower conduction edge in Cu₃VSe₄ and the higher valence edge in Cu₃VSe₄"}, "standard_errors": {"valence_offset_eV": 0.75, "conduction_offset_eV": 0.75, "work_of_separation_J_per_m2": 0.01, "shortest_distance_across_A": 0.01, "interface_dipole_eV": 1.05}, "definitions": {"valence_offset_eV": "The film's valence edge less the substrate's.", "conduction_offset_eV": "The film's conduction edge less the substrate's.", "work_of_separation_J_per_m2": "The energy to part the interface into two relaxed slabs, with the film still strained.", "shortest_distance_across_A": "The shortest distance between an atom of the substrate and one of the film.", "interface_dipole_eV": "How far joining raises the film's levels against the substrate's, from where a common vacuum level puts them.", "standard_errors": "Rough allowances for tied endings or joined cells, a field in a slab, charge in r²SCAN's bands or a semimetal's gap on the k-mesh. They aren't statistical, and leave out the method's own error."}, "search": ["the learned potential PET-MAD, with D3's dispersion, relaxed 32 placings of 2 pairs of endings, and has a work of separation of 1.06 J/m² for this one, against its own bare slabs", "BaTiO₃ ends, before relaxing and in one cell of its face, in BaO, TiO₂ at 2.0 Å", "Cu₃VSe₄(100) is made neutral by a partly filled outer plane, and ends, before relaxing and in 2 cells of its face, in Cu, Se₄ at 1.4 Å, Cu₄V₂ at 2.8 Å"], "other_endings": ["with BaTiO₃ ending in TiO₂, BaO at 2.0 Å, the search's own cells rank 0.02 J/m² behind in the same DFT, and that pair was taken no further", "another pair of endings ties with the first, in this ranking or in the potential's alone, so its values could have come first"], "bonding": "shortest distance across 1.82 Å (Cu–O, the film's atom first); contacts within 1.17 times their covalent radii and 0.7 Å of both atoms' shortest: Cu–O 1.6 per nm² at 1.82 Å, Se–Ba 12.4 per nm² at 3.69–3.80 Å", "structure": {"cell_A": [[8.027, 0.0, 0.0], [0.021, 8.027, 0.0], [0.0, 0.0, 56.0]], "symbols": "Ti O O Ba O Ti O O Ba O Ti O O Ba O Ti O O Ba O Ti O O Ba O Ti O O Ba O Ti O O Ba O Ti O O Ba O Ti O O Ba O Ti O O Ba O Ti O O Ba O Ti O O Ba O Ti O O Ba O Ti O O Ba O Ti O O Ba O Ti O O Ba O Ti O O Ba O Ti O O Ba O Ti O O Ba O Ti O O Ba O Cu Se Se Se Se Cu Cu V Cu Cu V Se Se Se Se Cu Cu Se Se Se Se Cu Cu V Cu Cu V Se Se Se Se Cu Cu Se Se Se Se Cu Cu V Cu Cu V Se Se Se Se Cu Cu Se Se Se Se Cu Cu V Cu Cu V Se Se Se Se Cu", "substrate_atoms": 100, "positions_from_the_learned_potential_A": [[1.96, 1.95, 7.52], [2.1, 0.15, 7.4], [0.16, 2.1, 7.4], [0.01, 0.01, 9.32], [2.07, 2.07, 9.4], [1.95, 1.95, 11.41], [2.07, 0.1, 11.39], [0.11, 2.06, 11.39], [0.01, 0.01, 13.37], [2.07, 2.06, 13.37], [1.97, 1.97, 15.36], [2.06, 0.08, 15.36], [0.09, 2.06, 15.36], [0.01, 0.01, 17.34], [2.07, 2.06, 17.34], [1.97, 1.97, 19.33], [2.06, 0.08, 19.33], [0.09, 2.06, 19.33], [8.05, 8.02, 21.31], [2.06, 2.06, 21.32], [1.97, 1.97, 23.3], [2.05, 0.09, 23.33], [0.1, 2.06, 23.33], [8.02, 8.0, 25.27], [2.07, 2.07, 25.29], [1.97, 5.96, 7.52], [2.11, 4.16, 7.4], [0.17, 6.11, 7.4], [0.02, 4.02, 9.32], [2.09, 6.08, 9.4], [1.96, 5.96, 11.41], [2.08, 4.11, 11.39], [0.12, 6.08, 11.39], [0.02, 4.02, 13.37], [2.08, 6.08, 13.37], [1.98, 5.98, 15.36], [2.07, 4.09, 15.36], [0.1, 6.07, 15.36], [0.02, 4.02, 17.34], [2.08, 6.08, 17.34], [1.98, 5.98, 19.33], [2.07, 4.09, 19.33], [0.1, 6.07, 19.33], [8.04, 4.03, 21.31], [2.08, 6.08, 21.26], [2.0, 5.98, 23.37], [2.07, 4.08, 23.34], [0.09, 6.06, 23.3], [8.0, 4.05, 25.27], [2.08, 6.09, 25.2], [5.97, 1.95, 7.52], [6.11, 0.15, 7.4], [4.17, 2.1, 7.4], [4.02, 0.01, 9.32], [6.09, 2.07, 9.4], [5.96, 1.95, 11.41], [6.08, 0.1, 11.39], [4.12, 2.06, 11.39], [4.02, 0.01, 13.37], [6.08, 2.06, 13.37], [5.98, 1.97, 15.36], [6.07, 0.08, 15.36], [4.1, 2.06, 15.36], [4.02, 0.01, 17.34], [6.08, 2.06, 17.34], [5.98, 1.97, 19.33], [6.07, 0.08, 19.33], [4.1, 2.06, 19.33], [4.05, 8.03, 21.31], [6.09, 2.07, 21.26], [5.98, 1.98, 23.37], [6.06, 0.07, 23.31], [4.08, 2.06, 23.33], [4.07, 7.99, 25.27], [6.09, 2.07, 25.2], [5.98, 5.96, 7.52], [6.12, 4.16, 7.4], [4.18, 6.11, 7.4], [4.03, 4.02, 9.32], [6.1, 6.08, 9.4], [5.98, 5.96, 11.41], [6.09, 4.11, 11.39], [4.13, 6.08, 11.39], [4.03, 4.02, 13.37], [6.09, 6.08, 13.37], [5.99, 5.98, 15.36], [6.08, 4.09, 15.36], [4.11, 6.07, 15.36], [4.03, 4.02, 17.34], [6.09, 6.08, 17.34], [5.99, 5.98, 19.33], [6.08, 4.09, 19.33], [4.11, 6.07, 19.33], [4.04, 4.03, 21.31], [6.1, 6.08, 21.26], [6.01, 5.99, 23.34], [6.08, 4.08, 23.3], [4.1, 6.06, 23.3], [4.06, 4.06, 25.27], [6.09, 6.07, 25.18], [6.06, 6.01, 48.6], [6.07, 4.03, 47.45], [6.07, 7.98, 47.45], [2.04, 0.1, 47.49], [2.05, 3.88, 47.49], [4.02, 4.01, 46.14], [0.09, 4.02, 46.13], [6.07, 6.0, 46.08], [0.1, 8.0, 46.14], [4.02, 8.0, 46.13], [2.05, 1.99, 46.17], [8.0, 6.01, 44.78], [4.13, 6.01, 44.79], [3.98, 1.99, 44.81], [0.11, 1.99, 44.81], [6.06, 6.01, 43.38], [2.04, 2.0, 43.38], [6.07, 4.07, 41.97], [6.06, 7.94, 41.97], [2.04, 0.06, 41.97], [2.04, 3.93, 41.97], [4.05, 4.0, 40.65], [0.04, 4.0, 40.63], [6.07, 6.01, 40.64], [0.05, 8.02, 40.65], [4.06, 8.02, 40.63], [2.04, 1.99, 40.64], [8.0, 6.02, 39.31], [4.13, 6.0, 39.31], [3.98, 2.0, 39.31], [0.11, 1.99, 39.31], [6.06, 6.01, 37.89], [2.04, 2.0, 37.89], [6.07, 4.07, 36.48], [6.06, 7.94, 36.48], [2.04, 0.06, 36.48], [2.04, 3.93, 36.48], [4.05, 4.0, 35.16], [0.04, 4.0, 35.14], [6.07, 6.01, 35.15], [0.05, 8.02, 35.16], [4.06, 8.02, 35.14], [2.04, 1.99, 35.15], [8.0, 6.02, 33.82], [4.13, 6.0, 33.82], [3.98, 2.0, 33.82], [0.11, 1.99, 33.82], [6.07, 6.02, 32.4], [2.04, 2.0, 32.41], [6.06, 4.09, 30.97], [6.07, 7.94, 30.98], [2.03, 0.07, 31.01], [2.04, 3.94, 31.01], [4.03, 4.05, 29.67], [0.06, 4.05, 29.67], [6.06, 6.02, 29.63], [0.07, 7.99, 29.67], [4.04, 7.99, 29.67], [2.04, 2.0, 29.71], [7.98, 6.02, 28.3], [4.15, 6.02, 28.3], [4.02, 2.0, 28.36], [0.06, 2.01, 28.37], [2.03, 2.02, 27.13]], "relaxed_positions_A": [[1.96, 1.95, 7.52], [2.1, 0.15, 7.4], [0.16, 2.1, 7.4], [0.01, 0.01, 9.32], [2.07, 2.07, 9.4], [1.95, 1.95, 11.41], [2.07, 0.1, 11.39], [0.11, 2.06, 11.39], [0.01, 0.01, 13.37], [2.07, 2.06, 13.37], [1.97, 1.97, 15.36], [2.06, 0.08, 15.36], [0.09, 2.06, 15.36], [0.01, 0.01, 17.34], [2.07, 2.06, 17.34], [1.97, 1.97, 19.33], [2.06, 0.08, 19.33], [0.09, 2.06, 19.33], [8.04, 8.02, 21.3], [2.06, 2.06, 21.35], [1.99, 1.98, 23.26], [2.05, 0.09, 23.35], [0.1, 2.05, 23.34], [8.03, 8.0, 25.24], [2.06, 2.06, 25.35], [1.97, 5.96, 7.52], [2.11, 4.16, 7.4], [0.17, 6.11, 7.4], [0.02, 4.02, 9.32], [2.09, 6.08, 9.4], [1.96, 5.96, 11.41], [2.08, 4.11, 11.39], [0.12, 6.08, 11.39], [0.02, 4.02, 13.37], [2.08, 6.08, 13.37], [1.98, 5.98, 15.36], [2.07, 4.09, 15.36], [0.1, 6.07, 15.36], [0.02, 4.02, 17.34], [2.08, 6.08, 17.34], [1.98, 5.98, 19.33], [2.07, 4.09, 19.33], [0.1, 6.07, 19.33], [8.03, 4.03, 21.3], [2.08, 6.08, 21.29], [2.01, 5.98, 23.36], [2.06, 4.06, 23.35], [0.08, 6.06, 23.31], [8.01, 4.05, 25.24], [2.08, 6.08, 25.21], [5.97, 1.95, 7.52], [6.11, 0.15, 7.4], [4.17, 2.1, 7.4], [4.02, 0.01, 9.32], [6.09, 2.07, 9.4], [5.96, 1.95, 11.41], [6.08, 0.1, 11.39], [4.12, 2.06, 11.39], [4.02, 0.01, 13.37], [6.08, 2.06, 13.37], [5.98, 1.97, 15.36], [6.07, 0.08, 15.36], [4.1, 2.06, 15.36], [4.02, 0.01, 17.34], [6.08, 2.06, 17.34], [5.98, 1.97, 19.33], [6.07, 0.08, 19.33], [4.1, 2.06, 19.33], [4.06, 8.02, 21.3], [6.08, 2.06, 21.29], [5.99, 1.99, 23.36], [6.06, 0.07, 23.31], [4.07, 2.05, 23.35], [4.08, 8.0, 25.24], [6.09, 2.06, 25.21], [5.98, 5.96, 7.52], [6.12, 4.16, 7.4], [4.18, 6.11, 7.4], [4.03, 4.02, 9.32], [6.1, 6.08, 9.4], [5.98, 5.96, 11.41], [6.09, 4.11, 11.39], [4.13, 6.08, 11.39], [4.03, 4.02, 13.37], [6.09, 6.08, 13.37], [5.99, 5.98, 15.36], [6.08, 4.09, 15.36], [4.11, 6.07, 15.36], [4.03, 4.02, 17.34], [6.09, 6.08, 17.34], [5.99, 5.98, 19.33], [6.08, 4.09, 19.33], [4.11, 6.07, 19.33], [4.04, 4.03, 21.3], [6.09, 6.07, 21.28], [6.02, 6.0, 23.33], [6.07, 4.07, 23.31], [4.09, 6.06, 23.31], [4.07, 4.06, 25.24], [6.09, 6.07, 25.19], [6.06, 6.01, 48.65], [6.07, 4.03, 47.51], [6.07, 7.99, 47.5], [2.04, 0.11, 47.55], [2.05, 3.89, 47.54], [4.02, 4.02, 46.19], [0.09, 4.03, 46.19], [6.07, 6.01, 46.13], [0.1, 8.0, 46.19], [4.02, 8.01, 46.19], [2.04, 2.0, 46.22], [8.0, 6.01, 44.84], [4.13, 6.01, 44.84], [3.98, 2.0, 44.86], [0.11, 2.0, 44.87], [6.06, 6.02, 43.43], [2.04, 2.0, 43.43], [6.07, 4.08, 42.03], [6.06, 7.95, 42.02], [2.04, 0.07, 42.03], [2.04, 3.94, 42.02], [4.05, 4.01, 40.7], [0.04, 4.01, 40.69], [6.07, 6.01, 40.69], [0.05, 8.02, 40.7], [4.06, 8.02, 40.69], [2.04, 2.0, 40.69], [8.0, 6.02, 39.36], [4.13, 6.01, 39.36], [3.98, 2.01, 39.36], [0.11, 2.0, 39.36], [6.06, 6.02, 37.95], [2.04, 2.0, 37.95], [6.07, 4.08, 36.54], [6.06, 7.95, 36.54], [2.04, 0.07, 36.54], [2.04, 3.94, 36.54], [4.05, 4.01, 35.21], [0.04, 4.01, 35.2], [6.07, 6.01, 35.2], [0.05, 8.02, 35.21], [4.06, 8.02, 35.2], [2.04, 2.0, 35.2], [8.0, 6.02, 33.87], [4.13, 6.01, 33.87], [3.98, 2.01, 33.87], [0.11, 2.0, 33.87], [6.07, 6.02, 32.46], [2.04, 2.0, 32.48], [6.06, 4.09, 31.05], [6.07, 7.95, 31.05], [2.04, 0.06, 31.08], [2.05, 3.94, 31.08], [4.04, 4.06, 29.74], [0.06, 4.06, 29.74], [6.07, 6.02, 29.69], [0.07, 7.98, 29.74], [4.05, 7.98, 29.74], [2.04, 2.0, 29.77], [7.96, 6.02, 28.36], [4.17, 6.02, 28.36], [3.99, 2.0, 28.44], [0.09, 2.0, 28.44], [2.04, 2.02, 27.17]], "largest_force_eV_per_A": 0.04}, "notes_on_the_results": {"warnings": ["Cu₃VSe₄'s bare levels, and so the dipole, are those of its partly filled plane, and may be far from a real surface's. So may the line-up, where the crystals hardly bond.", "Alone, the slab of Cu₃VSe₄ has rearranged, moving an atom of Cu by 3.9 Å. Its bare levels are that slab's, and the work is measured against it.", "The joined cell is the search's own, and wasn't started again from the lower bare film, so it may not be the lowest. A lower one would have a higher work, and could have another line-up and dipole.", "The comparison with measurements had each search's own bare slabs and joined cell, so it doesn't test a work that is found this way."]}, "run_times": ["structure search with the learned potential PET-MAD and D3 (164 atoms): 441 s on 16 vCPUs (AMD EPYC).", "r²SCAN+rVV10 potentials and edges of a bulk crystal in our DFT code, 2 runs (5 to 8 atoms): 6 to 17 s each on 16 vCPUs (Intel Xeon).", "HSE06 band edges of a bulk crystal in our DFT code, 2 runs (5 to 8 atoms): 11 to 19 s each on 16 vCPUs (Intel Xeon).", "r²SCAN+rVV10 relaxation of a slab in our DFT code, 5 runs (64 to 164 atoms): 68 to 1,041 s each on 16 vCPUs (AMD EPYC, Intel Xeon).", "r²SCAN+rVV10 single point of a slab in our DFT code, 5 runs (64 to 164 atoms): 80 to 939 s each on 16 vCPUs (AMD EPYC, Intel Xeon).", "r²SCAN+rVV10 relaxation of the film that starts from the table's slab in our DFT code (64 atoms): 149 s on 16 vCPUs (Intel Xeon).", "r²SCAN+rVV10 single point of the film that starts from the table's slab in our DFT code (64 atoms): 365 s on 16 vCPUs (Intel Xeon).", "HSE06 band edges of BaTiO₃, at listed points and over the zone, in our DFT code (5 atoms): 12 s on 16 vCPUs (Intel Xeon).", "HSE06 band edges of Cu₃VSe₄, at listed points and over the zone, in our DFT code (8 atoms): 19 s on 16 vCPUs (AMD EPYC)."]}